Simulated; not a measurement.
{"material": "I4/mmm TiAl₃(112) on Ia-3 Y₂O₃(110)", "family": "metals on semiconductors and insulators", "design": {"substrate": "Y2O3", "film": "TiAl3", "fit": 1}, "method": "One abrupt interface between two stoichiometric slabs in vacuum, at 0 K, with the film strained to the substrate. Indices are on the axes of each space group's standard setting. Each crystal was relaxed beforehand in r²SCAN+rVV10 in VASP. The learned potential PET-MAD ranked its faces and endings, and with D3 chose the arrangement, and but for magnetic metals and some other magnets set the film's thinning and inner displacements and each slab's far face, which DFT holds as they are. r²SCAN+rVV10 in our DFT code (PAW, 480 eV, dipole correction) relaxed up to 6 Å on each side of the interface, and the same atoms of each slab alone, for up to three pairs of endings. The values are those of the pair with the highest work of separation less the cost of its two cuts, which is the potential's less what the bare slabs gain in DFT. Band edges are those of the unstrained bulk crystals in HSE06, plus any spin–orbit shift from r²SCAN in VASP, lined up by the atoms' potentials in each slab's middle, and followed to the interface along any field there.", "check_against_measurements": {"summary": "The barriers were compared with published measurements on 249 pairs, whatever face was measured and with a pair's two barriers related by its measured gap, and were 0.45 eV off for electrons and 0.53 for holes (root mean square), with the largest misses on wide gaps. Their differences between two substrates under one metal beat predicting none, though for electrons only narrowly without the gaps of over 5 eV, but those between two metals on one substrate didn't: they were 0.44 eV off against 0.38, though 70% of those measured at 0.2 eV or more had the right sign. The works were compared with those of 62 pairs, mostly from liquid drops on ceramics or glass and then raised by 28% (the median by which the solid metals' calculated surface energies exceed their liquids' measured surface tensions), and were 0.76 J/m² too high on average, most of all on nitrides, SiC and diamond, and their differences were worse than predicting none (1.04 against 0.54 J/m²). The dipole is unchecked. Where two metals' barriers were calculated to differ by 0.65 eV or more, the measured difference was typically a third of that, so a ranking of metals is the calculation's, and may not hold in real contacts. The 25 electron barriers that were calculated at 0.6 eV or less, with 1.5 eV or more for holes, were 0.5 eV too low on average. About a fifth of the library was added after this comparison: most of its magnets, ordered alloys and semimetals, every crystal of over 24 atoms, and those with Pr, Nd or a noble gas. Eleven electron barriers with those metals, seven of them Cr's, were then 0.77 eV off, or 0.43 without Cr on BN, which was 2.2 eV too low. Three more were stopped unfinished.", "properties": {"electron barrier": {"bar": "missed, with an error in a change of substrate of 0.63 eV, against a bar of 0.40 and 1.31 for predicting no change", "least_change_taken_as_resolved": "0.65 eV"}, "hole barrier": {"bar": "missed, with an error in a change of substrate of 0.80 eV, against a bar of 0.40 and 1.71 for predicting no change", "least_change_taken_as_resolved": "0.8 eV"}}, "failed": {"a barrier's change between two metals on one substrate": "an error of 0.44 eV, against a bar of 0.40 and 0.38 for predicting no change", "work of separation": "an error in a change of 1.04 J/m², against a bar of 0.45 and 0.54 for predicting no change"}}, "known_limit": "Against measurements of liquid metals on crystals with a gap, this method's works of separation did worse than predicting no change. They are those of ideal, clean faces, and can be many times the measured ones, above all on diamond, SiC and nitrides.", "warnings": ["Only those faces of Y₂O₃ that have small cells were tried, so it may have one of lower energy.", "Nothing tests how far the two crystals would react in time, or whether this interface could be grown. Other faces, endings or oxygen contents can give very different values."], "substrate": {"formula": "Y2O3", "space_group": "Ia-3", "lattice_lengths_A": [10.585, 10.585, 10.585], "face": "(110)", "cells_in_the_ending": 1, "outer_planes_before_relaxing": "Y₃O₃, YO₃ at 0.4 Å, YO₃ at 1.9 Å, Y₃O₂ at 2.2 Å", "on_the_relaxed_bare_face": "each element's outermost atom lies at a depth of 0.0 Å for O and 0.1 Å for Y", "hse06_gap_eV": 5.68, "r2scan_rvv10_gap_without_spin_orbit_coupling_eV": 4.61, "spin_orbit_coupling_included": true, "bare_ionisation_energy_eV": 5.93, "bare_electron_affinity_eV": 0.25}, "film": {"formula": "TiAl3", "space_group": "I4/mmm", "lattice_lengths_A": [3.816, 3.816, 8.548], "face": "(112)", "cells_in_the_ending": 1, "outer_planes_before_relaxing": "TiAl₃, TiAl₃ at 2.3 Å", "on_the_relaxed_bare_face": "each element's outermost atom lies at a depth of 0.0 Å for Al and 0.2 Å for Ti", "note": "The lattice lengths are the unstrained crystal's, and the bare levels the strained film's.", "bare_work_function_eV": 4.25}, "fit": "6 cells of TiAl₃(112) on 2 of Y₂O₃(110), with [1-10] along [001], in 158.5 Å² and 344 atoms; the film is strained by −1.3% and −1.9% in the plane and +0.4% along its normal", "values": {"electron_barrier_eV": 1.81, "hole_barrier_eV": 3.87, "work_of_separation_J_per_m2": 1.19, "shortest_distance_across_A": 1.85, "interface_dipole_eV": 2.2}, "standard_errors": {"work_of_separation_J_per_m2": 0.02, "electron_barrier_eV": 0.05, "hole_barrier_eV": 0.05, "interface_dipole_eV": 0.03, "shortest_distance_across_A": 0.01}, "definitions": {"electron_barrier_eV": "The substrate's conduction edge less the Fermi level.", "hole_barrier_eV": "The Fermi level less the substrate's valence edge.", "work_of_separation_J_per_m2": "The energy to part the interface into two relaxed slabs, with the film still strained.", "shortest_distance_across_A": "The shortest distance between an atom of the substrate and one of the film.", "interface_dipole_eV": "How far joining raises the film's levels against the substrate's, from where a common vacuum level puts them.", "standard_errors": "Rough allowances for tied endings, a field in a slab, charge in r²SCAN's bands or a semimetal's gap on the k-mesh. They aren't statistical, and leave out the method's own error."}, "search": ["the learned potential PET-MAD, with D3's dispersion, relaxed 32 placings of 2 pairs of endings, and has a work of separation of 1.32 J/m² for this one", "Y₂O₃ ends, before relaxing and in one cell of its face, in Y₃O₃, YO₃ at 0.4 Å, YO₃ at 1.9 Å, Y₃O₂ at 2.2 Å", "TiAl₃ ends, before relaxing and in one cell of its face, in TiAl₃, TiAl₃ at 2.3 Å"], "other_endings": ["in the same DFT with Y₂O₃ ending in YO₃, Y₃O₂ at 0.4 Å, O at 0.6 Å, Y₃O₃ at 2.1 Å, which ranks 0.03 J/m² behind: electron barrier 1.70 eV, hole barrier 3.98 eV, dipole +2.14 eV and work of separation 1.15 J/m², with a bare ionisation energy of 6.10 eV for Y₂O₃ and Ti–O nearest across (its joined cell's furthest atom, of O, moved 0.94 Å)", "another pair of endings ties with the first, in this ranking or in the potential's alone, so its values could have come first"], "bonding": "shortest distance across 1.85 Å (Ti–O, the film's atom first); contacts within 1.17 times their covalent radii and 0.7 Å of both atoms' shortest: Ti–O 2.5 per nm² at 1.85–1.95 Å, Al–O 1.3 per nm² at 1.86–1.89 Å, Al–Y 11.4 per nm² at 3.00–3.63 Å, Ti–Y 1.3 per nm² at 3.51–3.57 Å", "structure": {"cell_A": [[6.111, 8.643, 0.0], [-12.223, 8.643, 0.0], [0.0, 0.0, 44.8]], "symbols": "O Y O O Y Y O O Y O Y O O O Y Y O O O Y O Y O O Y Y O O Y O Y O O O Y Y O O O Y O Y O O Y Y O O Y O Y O O O Y Y O O O Y O Y O O Y Y O O Y O Y O O O Y Y O O O Y O Y O O Y Y O O Y O Y O O O Y Y O O O Y O Y O O Y Y O O Y O Y O O O Y Y O O O Y O Y O O Y Y O O Y O Y O O O Y Y O O O Y O Y O O Y Y O O Y O Y O O O Y Y O O O Y O Y O O Y Y O O Y O Y O O O Y Y O O O Y O Y O O Y Y O O Y O Y O O O Y Y O O O Y Ti Al Al Al Ti Al Al Al Ti Al Al Al Ti Al Al Al Ti Al Al Al Ti Al Al Al Ti Al Al Al Ti Al Al Al Ti Al Al Al Ti Al Al Al Ti Al Al Al Ti Al Al Al Ti Al Al Al Ti Al Al Al Ti Al Al Al Ti Al Al Al Ti Al Al Al Ti Al Al Al Ti Al Al Al Ti Al Al Al Ti Al Al Al Ti Al Al Al Ti Al Al Al Ti Al Al Al Ti Al Al Al Ti Al Al Al Ti Al Al Al Ti Al Al Al Ti Al Al Al Ti Al Al Al Ti Al Al Al Ti Al Al Al Ti Al Al Al Ti Al Al Al Ti Al Al Al Ti Al Al Al", "substrate_atoms": 200, "positions_from_the_learned_potential_A": [[0.86, 4.26, 6.77], [-7.91, 8.86, 6.96], [-8.39, 10.98, 6.83], [-5.57, 14.57, 6.99], [1.54, 2.23, 7.14], [4.61, 6.53, 7.17], [2.45, 6.98, 7.03], [-3.71, 10.61, 7.34], [-1.24, 4.17, 7.31], [-9.96, 8.66, 7.38], [1.72, 5.35, 8.48], [5.25, 7.83, 8.72], [-6.97, 9.46, 8.78], [-8.18, 13.87, 8.76], [-7.81, 11.64, 8.87], [-1.72, 7.27, 8.79], [-5.62, 12.03, 9.01], [2.09, 3.11, 9.06], [-0.47, 5.4, 9.01], [-4.75, 9.9, 9.12], [-0.73, 8.54, 10.43], [4.38, 6.63, 10.55], [2.06, 6.44, 10.5], [-0.46, 2.31, 10.69], [-1.51, 4.33, 10.77], [-7.64, 8.64, 10.78], [-5.64, 14.98, 10.83], [-8.17, 10.86, 11.0], [-10.49, 10.67, 11.0], [-5.37, 8.72, 11.09], [-1.33, 7.42, 12.39], [-5.64, 11.88, 12.47], [-8.17, 14.23, 12.47], [-0.47, 5.26, 12.55], [1.73, 5.68, 12.63], [-4.38, 10.0, 12.63], [2.06, 3.47, 12.71], [0.86, 7.84, 12.79], [-11.36, 9.45, 12.79], [-7.84, 12.02, 12.87], [3.92, 8.64, 14.18], [-4.78, 13.1, 14.26], [-2.33, 6.71, 14.26], [-8.44, 10.48, 14.42], [-7.64, 15.12, 14.5], [1.53, 2.16, 14.5], [-0.73, 2.48, 14.58], [2.33, 6.25, 14.74], [1.73, 8.5, 14.74], [-6.97, 12.97, 14.82], [-4.38, 9.58, 16.13], [2.19, 3.52, 16.21], [-0.86, 5.12, 16.22], [-11.23, 9.5, 16.29], [-1.73, 7.28, 16.37], [-7.84, 11.6, 16.37], [0.47, 7.7, 16.46], [5.12, 7.38, 16.53], [-6.58, 9.72, 16.54], [1.33, 5.54, 16.62], [-6.84, 12.87, 17.92], [1.33, 2.3, 18.0], [-4.05, 10.76, 18.01], [2.58, 6.62, 18.16], [-7.64, 8.64, 18.24], [-1.53, 4.32, 18.24], [-8.69, 10.66, 18.33], [-2.06, 6.52, 18.48], [-7.44, 14.98, 18.49], [0.73, 4.41, 18.56], [-7.45, 11.77, 19.84], [0.47, 7.57, 20.03], [-11.21, 9.93, 20.0], [-6.58, 9.61, 19.97], [-4.41, 10.01, 20.09], [1.72, 5.66, 20.13], [5.12, 7.78, 20.19], [-5.25, 12.21, 20.33], [-8.36, 13.78, 20.25], [-1.75, 7.7, 20.34], [0.94, 4.34, 21.93], [-7.82, 8.8, 21.66], [-8.48, 11.05, 21.68], [-5.37, 14.81, 21.94], [-10.64, 10.76, 22.02], [-7.66, 15.08, 22.0], [2.3, 6.87, 22.15], [-3.77, 10.63, 22.16], [-1.36, 4.12, 22.23], [-10.0, 8.63, 22.25], [1.76, 5.43, 23.68], [5.24, 7.9, 23.48], [-6.67, 9.63, 23.27], [-8.41, 13.56, 23.43], [-7.63, 11.56, 23.71], [-1.87, 7.25, 23.8], [-5.39, 12.04, 24.09], [-9.65, 10.73, 24.35], [-0.77, 5.22, 24.25], [-4.71, 9.76, 23.89], [-2.2, 12.9, 6.77], [1.26, 8.86, 6.96], [0.77, 10.98, 6.83], [-2.52, 5.92, 6.99], [-1.51, 10.87, 7.14], [-4.56, 6.53, 7.17], [-6.72, 6.98, 7.03], [-0.66, 1.96, 7.34], [-4.3, 12.81, 7.31], [-0.79, 8.66, 7.38], [-7.44, 5.35, 8.48], [-3.91, 7.83, 8.72], [2.2, 9.46, 8.78], [-5.13, 5.23, 8.76], [1.35, 11.64, 8.87], [-4.77, 15.91, 8.79], [-2.56, 3.38, 9.01], [-0.97, 11.75, 9.06], [-3.52, 14.04, 9.01], [-1.69, 1.26, 9.12], [-9.9, 8.54, 10.43], [-4.79, 6.63, 10.55], [-7.11, 6.44, 10.5], [-3.52, 10.95, 10.69], [-4.57, 12.97, 10.77], [1.52, 8.64, 10.78], [-2.58, 6.34, 10.83], [1.0, 10.86, 11.0], [-1.32, 10.67, 11.0], [3.8, 8.72, 11.09], [-4.38, 16.06, 12.39], [-2.58, 3.24, 12.47], [-5.12, 5.59, 12.47], [-3.53, 13.9, 12.55], [-7.44, 5.68, 12.63], [-1.33, 1.36, 12.63], [-0.99, 12.11, 12.71], [-8.31, 7.84, 12.79], [-2.19, 9.45, 12.79], [1.33, 12.02, 12.87], [-5.25, 8.64, 14.18], [-1.73, 4.46, 14.26], [-5.38, 15.36, 14.26], [0.73, 10.48, 14.42], [-4.58, 6.48, 14.5], [-1.53, 10.8, 14.5], [-3.78, 11.13, 14.58], [-6.84, 6.25, 14.74], [-7.44, 8.5, 14.74], [-3.92, 4.33, 14.82], [-1.33, 0.94, 16.13], [-0.86, 12.16, 16.21], [-3.92, 13.77, 16.22], [-2.06, 9.5, 16.29], [-4.78, 15.92, 16.37], [1.33, 11.6, 16.37], [-8.69, 7.7, 16.46], [-4.05, 7.38, 16.53], [2.58, 9.72, 16.54], [-7.84, 5.54, 16.62], [-3.78, 4.23, 17.92], [-1.73, 10.94, 18.0], [-0.99, 2.12, 18.01], [-6.58, 6.62, 18.16], [1.53, 8.64, 18.24], [-4.58, 12.96, 18.24], [0.47, 10.66, 18.33], [-5.12, 15.17, 18.48], [-4.38, 6.34, 18.49], [-2.33, 13.05, 18.56], [1.72, 11.74, 19.9], [-8.71, 7.55, 19.91], [-2.04, 9.92, 20.0], [2.56, 9.57, 20.12], [-1.32, 1.35, 20.1], [-7.44, 5.68, 20.08], [-4.04, 7.79, 20.2], [-2.17, 3.51, 20.26], [-5.27, 5.1, 20.24], [-4.79, 16.34, 20.31], [-2.19, 13.01, 21.75], [1.26, 8.77, 21.79], [0.64, 10.95, 21.81], [-2.29, 6.15, 21.92], [-1.58, 10.81, 22.0], [-4.62, 6.43, 21.98], [-6.84, 6.85, 22.0], [-0.64, 1.93, 22.21], [-4.34, 12.88, 22.29], [-0.92, 8.63, 22.4], [-7.42, 5.41, 23.57], [-3.94, 7.76, 23.64], [2.04, 9.26, 24.18], [-5.33, 4.95, 23.4], [1.27, 11.61, 23.85], [-4.86, 16.1, 23.72], [-2.83, 3.03, 23.35], [-1.57, 11.78, 24.23], [-3.46, 14.4, 24.12], [4.29, 9.79, 23.9], [-4.45, 3.74, 37.91], [0.0, 10.32, 38.03], [-1.17, 12.81, 37.98], [-5.79, 6.27, 37.97], [1.28, 9.42, 35.71], [-3.28, 2.92, 35.65], [-4.57, 5.46, 35.69], [0.01, 11.94, 35.69], [-6.21, 4.99, 33.4], [-1.62, 11.47, 33.39], [1.18, 11.12, 33.4], [-3.41, 4.63, 33.4], [-0.46, 10.65, 31.11], [-5.04, 4.17, 31.1], [-2.24, 3.81, 31.11], [2.34, 10.29, 31.11], [-3.88, 3.36, 28.89], [0.74, 9.8, 28.82], [-0.59, 12.38, 28.85], [-5.13, 5.88, 28.81], [-2.03, 11.83, 26.03], [-6.67, 5.36, 26.6], [-3.92, 5.08, 26.54], [0.66, 11.5, 26.77], [-1.39, 8.06, 37.91], [-3.05, 6.0, 38.03], [-4.22, 8.48, 37.98], [-2.73, 10.59, 37.97], [-1.78, 5.1, 35.71], [-0.22, 7.24, 35.65], [-1.52, 9.78, 35.69], [-3.05, 7.61, 35.69], [-3.15, 9.31, 33.4], [-4.68, 7.15, 33.39], [-1.87, 6.8, 33.4], [-0.35, 8.95, 33.4], [-3.52, 6.33, 31.11], [-1.99, 8.49, 31.1], [0.81, 8.14, 31.11], [-0.72, 5.97, 31.11], [-0.82, 7.67, 28.88], [-2.32, 5.48, 28.82], [-3.65, 8.05, 28.88], [-2.06, 10.2, 28.81], [-5.23, 7.6, 26.56], [-3.57, 9.7, 26.66], [-0.84, 9.33, 26.53], [-2.43, 7.2, 26.77], [-0.37, 0.86, 37.91], [4.08, 7.44, 38.03], [2.91, 9.92, 37.98], [-1.71, 3.39, 37.97], [-6.87, 15.18, 35.71], [-11.43, 8.68, 35.65], [-0.5, 2.58, 35.69], [4.08, 9.06, 35.69], [-2.13, 2.11, 33.4], [2.45, 8.59, 33.39], [5.26, 8.24, 33.4], [0.67, 1.75, 33.4], [3.61, 7.77, 31.11], [-0.97, 1.29, 31.1], [-10.39, 9.58, 31.11], [-5.81, 16.05, 31.11], [0.18, 0.48, 28.85], [4.78, 6.95, 28.9], [3.49, 9.51, 28.85], [-1.06, 2.99, 28.82], [1.91, 9.09, 26.07], [-2.64, 2.6, 26.61], [0.05, 2.21, 26.51], [4.69, 8.64, 26.71], [2.68, 5.18, 37.91], [1.02, 3.12, 38.03], [-0.15, 5.6, 37.98], [1.34, 7.71, 37.97], [-9.93, 10.86, 35.71], [-8.37, 13.0, 35.65], [2.56, 6.9, 35.69], [1.03, 4.73, 35.69], [0.92, 6.43, 33.4], [-0.6, 4.27, 33.39], [2.2, 3.92, 33.4], [3.72, 6.07, 33.4], [0.56, 3.45, 31.11], [2.09, 5.61, 31.1], [-7.33, 13.9, 31.11], [-8.87, 11.73, 31.11], [3.23, 4.81, 28.85], [1.74, 2.61, 28.8], [0.45, 5.18, 28.84], [1.98, 7.32, 28.83], [-1.09, 4.84, 26.1], [0.48, 6.9, 26.6], [3.17, 6.52, 26.58], [1.62, 4.35, 26.68], [-8.52, 6.62, 37.91], [-4.07, 13.2, 38.03], [-5.24, 15.69, 37.98], [-9.86, 9.15, 37.97], [-2.8, 12.3, 35.71], [-7.35, 5.8, 35.65], [-8.65, 8.34, 35.69], [-4.06, 14.82, 35.69], [-10.28, 7.87, 33.4], [-5.7, 14.35, 33.39], [-2.89, 14.0, 33.4], [-7.48, 7.51, 33.4], [-4.54, 13.53, 31.11], [-9.12, 7.05, 31.1], [-6.32, 6.7, 31.11], [-1.74, 13.17, 31.11], [-7.97, 6.23, 28.79], [-3.39, 12.7, 28.61], [-4.63, 15.2, 28.8], [-9.22, 8.74, 28.81], [-6.35, 14.81, 26.65], [-10.8, 8.23, 26.66], [-8.02, 7.9, 26.5], [-3.56, 14.36, 26.02], [-5.46, 10.94, 37.91], [-7.13, 8.88, 38.03], [-8.3, 11.36, 37.98], [-6.8, 13.48, 37.97], [-5.85, 7.98, 35.71], [-4.3, 10.12, 35.65], [-5.59, 12.66, 35.69], [-7.12, 10.5, 35.69], [-7.22, 12.19, 33.4], [-8.75, 10.03, 33.39], [-5.95, 9.68, 33.4], [-4.42, 11.83, 33.4], [-7.59, 9.21, 31.11], [-6.06, 11.37, 31.1], [-3.26, 11.02, 31.11], [-4.79, 8.85, 31.11], [-4.92, 10.55, 28.82], [-6.44, 8.38, 28.84], [-7.71, 10.91, 28.85], [-6.15, 13.05, 28.79], [-9.46, 10.51, 26.16], [-7.78, 12.57, 26.66], [-5.16, 12.31, 25.91], [-6.57, 10.05, 26.61]], "relaxed_positions_A": [[0.86, 4.26, 6.77], [-7.91, 8.86, 6.96], [-8.39, 10.98, 6.83], [-5.57, 14.57, 6.99], [1.54, 2.23, 7.14], [4.61, 6.53, 7.17], [2.45, 6.98, 7.03], [-3.71, 10.61, 7.34], [-1.24, 4.17, 7.31], [-9.96, 8.66, 7.38], [1.72, 5.35, 8.48], [5.25, 7.83, 8.72], [-6.97, 9.46, 8.78], [-8.18, 13.87, 8.76], [-7.81, 11.64, 8.87], [-1.72, 7.27, 8.79], [-5.62, 12.03, 9.01], [2.09, 3.11, 9.06], [-0.47, 5.4, 9.01], [-4.75, 9.9, 9.12], [-0.73, 8.54, 10.43], [4.38, 6.63, 10.55], [2.06, 6.44, 10.5], [-0.46, 2.31, 10.69], [-1.51, 4.33, 10.77], [-7.64, 8.64, 10.78], [-5.64, 14.98, 10.83], [-8.17, 10.86, 11.0], [-10.49, 10.67, 11.0], [-5.37, 8.72, 11.09], [-1.33, 7.42, 12.39], [-5.64, 11.88, 12.47], [-8.17, 14.23, 12.47], [-0.47, 5.26, 12.55], [1.73, 5.68, 12.63], [-4.38, 10.0, 12.63], [2.06, 3.47, 12.71], [0.86, 7.84, 12.79], [-11.36, 9.45, 12.79], [-7.84, 12.02, 12.87], [3.92, 8.64, 14.18], [-4.78, 13.1, 14.26], [-2.33, 6.71, 14.26], [-8.44, 10.48, 14.42], [-7.64, 15.12, 14.5], [1.53, 2.16, 14.5], [-0.73, 2.48, 14.58], [2.33, 6.25, 14.74], [1.73, 8.5, 14.74], [-6.97, 12.97, 14.82], [-4.38, 9.58, 16.13], [2.19, 3.52, 16.21], [-0.86, 5.12, 16.22], [-11.23, 9.5, 16.29], [-1.73, 7.28, 16.37], [-7.84, 11.6, 16.37], [0.47, 7.7, 16.46], [5.12, 7.38, 16.53], [-6.58, 9.72, 16.54], [1.33, 5.54, 16.62], [-6.84, 12.87, 17.92], [1.33, 2.3, 18.0], [-4.05, 10.76, 18.01], [2.58, 6.62, 18.16], [-7.64, 8.64, 18.24], [-1.53, 4.32, 18.24], [-8.69, 10.66, 18.33], [-2.06, 6.52, 18.48], [-7.44, 14.98, 18.49], [0.73, 4.41, 18.56], [-7.44, 11.76, 19.84], [0.48, 7.58, 20.0], [-11.2, 9.92, 19.99], [-6.58, 9.61, 19.95], [-4.41, 10.02, 20.11], [1.72, 5.67, 20.14], [5.12, 7.78, 20.16], [-5.24, 12.21, 20.33], [-8.36, 13.78, 20.22], [-1.74, 7.72, 20.34], [0.96, 4.34, 21.92], [-7.83, 8.79, 21.65], [-8.48, 11.04, 21.65], [-5.39, 14.79, 21.94], [-10.63, 10.76, 22.06], [-7.68, 15.09, 21.99], [2.28, 6.86, 22.12], [-3.77, 10.64, 22.17], [-1.34, 4.15, 22.24], [-10.01, 8.61, 22.25], [1.76, 5.41, 23.68], [5.25, 7.97, 23.37], [-6.65, 9.63, 23.22], [-8.41, 13.55, 23.38], [-7.63, 11.56, 23.68], [-1.81, 7.28, 23.79], [-5.39, 12.01, 24.11], [-9.63, 10.78, 24.29], [-0.72, 5.29, 24.24], [-4.71, 9.75, 23.9], [-2.2, 12.9, 6.77], [1.26, 8.86, 6.96], [0.77, 10.98, 6.83], [-2.52, 5.92, 6.99], [-1.51, 10.87, 7.14], [-4.56, 6.53, 7.17], [-6.72, 6.98, 7.03], [-0.66, 1.96, 7.34], [-4.3, 12.81, 7.31], [-0.79, 8.66, 7.38], [-7.44, 5.35, 8.48], [-3.91, 7.83, 8.72], [2.2, 9.46, 8.78], [-5.13, 5.23, 8.76], [1.35, 11.64, 8.87], [-4.77, 15.91, 8.79], [-2.56, 3.38, 9.01], [-0.97, 11.75, 9.06], [-3.52, 14.04, 9.01], [-1.69, 1.26, 9.12], [-9.9, 8.54, 10.43], [-4.79, 6.63, 10.55], [-7.11, 6.44, 10.5], [-3.52, 10.95, 10.69], [-4.57, 12.97, 10.77], [1.52, 8.64, 10.78], [-2.58, 6.34, 10.83], [1.0, 10.86, 11.0], [-1.32, 10.67, 11.0], [3.8, 8.72, 11.09], [-4.38, 16.06, 12.39], [-2.58, 3.24, 12.47], [-5.12, 5.59, 12.47], [-3.53, 13.9, 12.55], [-7.44, 5.68, 12.63], [-1.33, 1.36, 12.63], [-0.99, 12.11, 12.71], [-8.31, 7.84, 12.79], [-2.19, 9.45, 12.79], [1.33, 12.02, 12.87], [-5.25, 8.64, 14.18], [-1.73, 4.46, 14.26], [-5.38, 15.36, 14.26], [0.73, 10.48, 14.42], [-4.58, 6.48, 14.5], [-1.53, 10.8, 14.5], [-3.78, 11.13, 14.58], [-6.84, 6.25, 14.74], [-7.44, 8.5, 14.74], [-3.92, 4.33, 14.82], [-1.33, 0.94, 16.13], [-0.86, 12.16, 16.21], [-3.92, 13.77, 16.22], [-2.06, 9.5, 16.29], [-4.78, 15.92, 16.37], [1.33, 11.6, 16.37], [-8.69, 7.7, 16.46], [-4.05, 7.38, 16.53], [2.58, 9.72, 16.54], [-7.84, 5.54, 16.62], [-3.78, 4.23, 17.92], [-1.73, 10.94, 18.0], [-0.99, 2.12, 18.01], [-6.58, 6.62, 18.16], [1.53, 8.64, 18.24], [-4.58, 12.96, 18.24], [0.47, 10.66, 18.33], [-5.12, 15.17, 18.48], [-4.38, 6.34, 18.49], [-2.33, 13.05, 18.56], [1.74, 11.74, 19.91], [-8.72, 7.55, 19.89], [-2.05, 9.94, 19.99], [2.57, 9.58, 20.1], [-1.31, 1.36, 20.12], [-7.43, 5.69, 20.09], [-4.04, 7.8, 20.17], [-2.16, 3.53, 20.25], [-5.26, 5.11, 20.22], [-4.8, 16.34, 20.33], [-2.18, 13.03, 21.73], [1.28, 8.78, 21.8], [0.65, 10.97, 21.79], [-2.26, 6.17, 21.9], [-1.57, 10.83, 22.01], [-4.59, 6.44, 21.98], [-6.83, 6.85, 21.98], [-0.63, 1.96, 22.19], [-4.33, 12.88, 22.32], [-0.9, 8.66, 22.37], [-7.4, 5.42, 23.56], [-3.86, 7.82, 23.54], [2.07, 9.28, 24.08], [-5.31, 4.97, 23.38], [1.28, 11.62, 23.84], [-4.9, 16.08, 23.72], [-2.81, 3.08, 23.34], [-1.51, 11.79, 24.17], [-3.46, 14.41, 24.1], [4.3, 9.83, 23.9], [-4.49, 3.75, 37.97], [-0.04, 10.33, 38.09], [-1.21, 12.81, 38.04], [-5.83, 6.28, 38.04], [1.23, 9.43, 35.77], [-3.32, 2.93, 35.71], [-4.61, 5.47, 35.75], [-0.03, 11.95, 35.75], [-6.25, 5.0, 33.46], [-1.66, 11.48, 33.46], [1.14, 11.13, 33.46], [-3.45, 4.64, 33.46], [-0.5, 10.66, 31.17], [-5.09, 4.18, 31.17], [-2.28, 3.82, 31.17], [2.3, 10.3, 31.17], [-3.92, 3.37, 28.94], [0.72, 9.8, 28.85], [-0.61, 12.38, 28.91], [-5.17, 5.89, 28.88], [-2.01, 11.8, 25.97], [-6.69, 5.36, 26.62], [-3.96, 5.07, 26.59], [0.64, 11.48, 26.78], [-1.43, 8.07, 37.97], [-3.09, 6.01, 38.09], [-4.27, 8.49, 38.04], [-2.77, 10.6, 38.04], [-1.82, 5.11, 35.77], [-0.27, 7.25, 35.71], [-1.56, 9.79, 35.75], [-3.09, 7.62, 35.75], [-3.19, 9.32, 33.46], [-4.72, 7.16, 33.46], [-1.92, 6.81, 33.46], [-0.39, 8.96, 33.46], [-3.56, 6.34, 31.17], [-2.03, 8.5, 31.17], [0.77, 8.15, 31.17], [-0.76, 5.98, 31.17], [-0.86, 7.68, 28.92], [-2.33, 5.48, 28.87], [-3.67, 8.05, 28.93], [-2.08, 10.19, 28.86], [-5.27, 7.6, 26.63], [-3.59, 9.7, 26.69], [-0.85, 9.31, 26.53], [-2.48, 7.2, 26.79], [-0.41, 0.87, 37.97], [4.04, 7.45, 38.09], [2.86, 9.93, 38.04], [-1.75, 3.4, 38.04], [-6.91, 15.19, 35.77], [-11.47, 8.69, 35.71], [-0.54, 2.58, 35.75], [4.04, 9.06, 35.75], [-2.17, 2.12, 33.46], [2.41, 8.6, 33.46], [5.21, 8.25, 33.46], [0.63, 1.76, 33.46], [3.57, 7.78, 31.17], [-1.01, 1.3, 31.17], [-10.43, 9.59, 31.17], [-5.85, 16.06, 31.17], [0.15, 0.49, 28.88], [4.75, 6.96, 28.94], [3.48, 9.51, 28.89], [-1.1, 3.0, 28.85], [1.88, 9.08, 25.98], [-2.68, 2.59, 26.62], [0.02, 2.2, 26.52], [4.68, 8.61, 26.71], [2.64, 5.19, 37.97], [0.98, 3.13, 38.09], [-0.19, 5.61, 38.04], [1.3, 7.72, 38.04], [-9.97, 10.87, 35.77], [-8.41, 13.01, 35.71], [2.52, 6.91, 35.75], [0.99, 4.74, 35.75], [0.88, 6.44, 33.46], [-0.64, 4.28, 33.46], [2.16, 3.92, 33.46], [3.68, 6.08, 33.46], [0.52, 3.46, 31.17], [2.04, 5.62, 31.17], [-7.38, 13.91, 31.17], [-8.91, 11.74, 31.17], [3.2, 4.82, 28.89], [1.71, 2.62, 28.82], [0.42, 5.18, 28.89], [1.96, 7.32, 28.88], [-1.12, 4.83, 26.09], [0.46, 6.91, 26.6], [3.18, 6.5, 26.6], [1.57, 4.34, 26.71], [-8.56, 6.63, 37.97], [-4.11, 13.21, 38.09], [-5.28, 15.7, 38.04], [-9.9, 9.16, 38.04], [-2.84, 12.31, 35.77], [-7.4, 5.81, 35.71], [-8.69, 8.35, 35.75], [-4.11, 14.83, 35.75], [-10.32, 7.88, 33.46], [-5.74, 14.36, 33.46], [-2.94, 14.01, 33.46], [-7.52, 7.52, 33.46], [-4.58, 13.54, 31.17], [-9.16, 7.06, 31.17], [-6.36, 6.7, 31.17], [-1.78, 13.18, 31.17], [-8.02, 6.24, 28.84], [-3.41, 12.7, 28.67], [-4.67, 15.22, 28.86], [-9.25, 8.75, 28.87], [-6.34, 14.79, 26.72], [-10.78, 8.19, 26.66], [-8.02, 7.9, 26.5], [-3.54, 14.33, 25.99], [-5.51, 10.95, 37.97], [-7.17, 8.89, 38.09], [-8.34, 11.37, 38.04], [-6.85, 13.48, 38.04], [-5.9, 7.99, 35.77], [-4.34, 10.13, 35.71], [-5.63, 12.67, 35.75], [-7.16, 10.5, 35.75], [-7.27, 12.2, 33.46], [-8.79, 10.04, 33.46], [-5.99, 9.69, 33.46], [-4.47, 11.84, 33.46], [-7.63, 9.22, 31.17], [-6.1, 11.38, 31.17], [-3.3, 11.03, 31.17], [-4.83, 8.86, 31.17], [-4.96, 10.56, 28.87], [-6.47, 8.39, 28.89], [-7.74, 10.93, 28.91], [-6.18, 13.07, 28.85], [-9.51, 10.52, 26.12], [-7.77, 12.56, 26.67], [-5.15, 12.3, 25.93], [-6.59, 10.03, 26.66]], "largest_force_eV_per_A": 0.024}, "run_times": ["structure search with the learned potential PET-MAD and D3 (344 atoms): 641 s on 16 vCPUs (AMD EPYC).", "r²SCAN+rVV10 potentials and edges of a bulk crystal in our DFT code (40 atoms): 9 s on 16 vCPUs (AMD EPYC).", "HSE06 band edges of a bulk crystal in our DFT code (40 atoms): 12 s on 60 vCPUs (AMD EPYC).", "r²SCAN+rVV10 relaxation of a slab in our DFT code, 5 runs (144 to 344 atoms): 126 to 1,630 s each on 16 vCPUs (AMD EPYC, Intel Xeon).", "r²SCAN+rVV10 single point of a slab in our DFT code, 2 runs (344 atoms): 343 to 413 s each on 60 vCPUs (AMD EPYC).", "r²SCAN+rVV10 single point of a slab in our DFT code, 3 runs (144 to 200 atoms): 117 to 229 s each on 16 vCPUs (AMD EPYC)."]}